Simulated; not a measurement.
{"formula": "Gd3BiSn4O14", "space_group": "R-3m", "property": "band gap", "method": {"name": "HSE06, without phonons or spin–orbit coupling, but for the values that name the coupling", "program": "dft", "known_error": "In our tests on crystals other than halides to which it gave 4 to 6 eV, HSE06 missed 14 measured band gaps by 0.4 eV on average, nearly always too narrow, and 28 edges of absorption by as much, either way."}, "notes": ["The least direct gap is taken within one spin.", "HSE06's band edges were sought on its k-mesh, at points where the ground state's bands lie at or near their edges, and where its own levels pointed to a narrower gap. So a place that symmetry doesn't fix is usually taken from those bands, and is only rough.", "That is with the moments along c, and is only an estimate, since a magnet's band edges may be other states in the two methods.", "Coordinates of k are in the reciprocal axes of the conventional cell.", "The remaining notes are on the crystal's structure and ground state.", "r²SCAN can choose the wrong magnetic order, or give one to a crystal that really has none."], "caution": "The crystal's structure or ground state is in some doubt; see the notes after the results.", "structure": {"cell": {"a": 7.447, "c": 18.151}, "sites": [["Gd", "9d", 0.5, 0, 0.5], ["Bi", "3a", 0, 0, 0], ["Sn", "3b", 0, 0, 0.5], ["Sn", "9e", 0.5, 0, 0], ["O", "6c", 0, 0, 0.1278], ["O", "18h", 0.1382, 0.8618, 0.6959], ["O", "18h", 0.1398, 0.8602, 0.445]], "relaxed_in": "r²SCAN", "starting_structure": "a guess, made by putting other elements into another crystal's structure, and relaxing or resizing it with learned potentials"}, "values": {"band_gap_eV": 4.51, "gap_type": "indirect", "valence_top_at": "near k = (0.1, 0.34, 1.3)", "conduction_bottom_at": "Γ", "least_direct_gap_eV": 4.79, "least_direct_gap_at": "Γ", "band_gap_with_spin_orbit_eV": 4.48}, "ground_state": {"method": "r²SCAN", "program": "dft", "energy_above_hull_meV_per_atom": 4, "band_gap_eV": 3.71, "band_gap_with_spin_orbit_eV": 3.68, "magnetic_order": "ferrimagnetic", "kind_of_order_is_decided_in_this_method": false}, "notes_on_the_results": {"notes": ["Both edges belong to the majority spin.", "The gap with spin–orbit coupling is HSE06's, less the 0.03 eV that the coupling takes from the gap in r²SCAN on this structure.", "The remaining notes are on the crystal's structure and ground state.", "The magnetic order is undecided, since the lowest states are too close to rank with confidence.", "The gap depends on the order: in r²SCAN and on the same k-points, another state, with opposed spins and no net moment, has a gap that is 0.05 eV wider."]}, "run_times": {"this_property": ["HSE06 single point with band energies (22 atoms, 16 k-points, bands at 5 k-points, spin-polarised): 1.7 min on 16 vCPUs (Intel Xeon)."]}}